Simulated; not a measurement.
{"material": "Fm-3m ErSb(100) on P6₃/mmc MoS₂(0001)", "family": "metals on semiconductors and insulators", "design": {"substrate": "MoS2", "film": "ErSb", "fit": 1}, "method": "One abrupt interface between two stoichiometric slabs in vacuum, at 0 K, with the film strained to the substrate. Indices are on the axes of each space group's standard setting. Each crystal was relaxed beforehand in r²SCAN+rVV10 in VASP. The learned potential PET-MAD ranked its faces and endings, and with D3 chose the arrangement, and but for magnetic metals and some other magnets set the film's thinning and inner displacements and each slab's far face, which DFT holds as they are. r²SCAN+rVV10 in our DFT code (PAW, 480 eV, dipole correction) relaxed up to 6 Å on each side of the interface, and the same atoms of each slab alone, for up to three pairs of endings. The values are those of the pair with the highest work of separation less the cost of its two cuts, which is the potential's less what the bare slabs gain in DFT. Band edges are those of the unstrained bulk crystals in HSE06, plus any spin–orbit shift from r²SCAN in VASP, lined up by the atoms' potentials in each slab's middle, and followed to the interface along any field there.", "check_against_measurements": {"summary": "The barriers were compared with published measurements on 249 pairs, whatever face was measured and with a pair's two barriers related by its measured gap, and were 0.45 eV off for electrons and 0.53 for holes (root mean square), with the largest misses on wide gaps. Their differences between two substrates under one metal beat predicting none, though for electrons only narrowly without the gaps of over 5 eV, but those between two metals on one substrate didn't: they were 0.44 eV off against 0.38, though 70% of those measured at 0.2 eV or more had the right sign. The works were compared with those of 62 pairs, mostly from liquid drops on ceramics or glass and then raised by 28% (the median by which the solid metals' calculated surface energies exceed their liquids' measured surface tensions), and were 0.76 J/m² too high on average, most of all on nitrides, SiC and diamond, and their differences were worse than predicting none (1.04 against 0.54 J/m²). The dipole is unchecked. Where two metals' barriers were calculated to differ by 0.65 eV or more, the measured difference was typically a third of that, so a ranking of metals is the calculation's, and may not hold in real contacts. The 25 electron barriers that were calculated at 0.6 eV or less, with 1.5 eV or more for holes, were 0.5 eV too low on average. About a fifth of the library was added after this comparison: most of its magnets, ordered alloys and semimetals, every crystal of over 24 atoms, and those with Pr, Nd or a noble gas. Eleven electron barriers with those metals, seven of them Cr's, were then 0.77 eV off, or 0.43 without Cr on BN, which was 2.2 eV too low. Three more were stopped unfinished.", "properties": {"electron barrier": {"bar": "missed, with an error in a change of substrate of 0.63 eV, against a bar of 0.40 and 1.31 for predicting no change", "least_change_taken_as_resolved": "0.65 eV"}, "hole barrier": {"bar": "missed, with an error in a change of substrate of 0.80 eV, against a bar of 0.40 and 1.71 for predicting no change", "least_change_taken_as_resolved": "0.8 eV"}}, "failed": {"a barrier's change between two metals on one substrate": "an error of 0.44 eV, against a bar of 0.40 and 0.38 for predicting no change", "work of separation": "an error in a change of 1.04 J/m², against a bar of 0.45 and 0.54 for predicting no change"}}, "known_limit": "Against measurements of liquid metals on crystals with a gap, this method's works of separation did worse than predicting no change. They are those of ideal, clean faces, and can be many times the measured ones, above all on diamond, SiC and nitrides. Where our DFT code holds a lanthanide's 4f shell in the core, it uses pslibrary's PAW files with an added f projector. That projector was set by agreement with VASP, so a repeat in VASP isn't wholly independent.", "warnings": ["The 4f electrons of Er are held in the core, as for a trivalent atom, by pslibrary's PAW files with an added f projector that was set by agreement with VASP.", "Nothing tests how far the two crystals would react in time, or whether this interface could be grown. Other faces, endings or oxygen contents can give very different values."], "caution": "Some of these results are doubtful; see the notes after them.", "substrate": {"formula": "MoS2", "space_group": "P6_3/mmc", "lattice_lengths_A": [3.175, 3.175, 12.402], "face": "(0001)", "cells_in_the_ending": 1, "outer_planes_before_relaxing": "S, Mo at 1.6 Å", "on_the_relaxed_bare_face": "each element's outermost atom lies at a depth of 0.0 Å for S and 1.6 Å for Mo", "hse06_gap_eV": 1.45, "r2scan_rvv10_gap_without_spin_orbit_coupling_eV": 1.01, "spin_orbit_coupling_included": true, "bare_ionisation_energy_eV": 5.73, "bare_electron_affinity_eV": 4.29}, "film": {"formula": "ErSb", "space_group": "Fm-3m", "lattice_lengths_A": [6.12, 6.12, 6.12], "face": "(100)", "cells_in_the_ending": 1, "outer_planes_before_relaxing": "ErSb, ErSb at 3.1 Å", "on_the_relaxed_bare_face": "each element's outermost atom lies at a depth of 0.0 Å for Sb and 0.3 Å for Er", "note": "The lattice lengths are the unstrained crystal's, and the bare levels the strained film's.", "bare_work_function_eV": 4.13}, "fit": "7 cells of ErSb(100) on 15 of MoS₂(0001), with [01-3] along [1-210], in 130.9 Å² and 236 atoms; the film is strained by +1.9% and −2.0% in the plane and +0.2% along its normal", "values": {"electron_barrier_eV": 0.27, "hole_barrier_eV": 1.17, "work_of_separation_J_per_m2": 0.4, "shortest_distance_across_A": 3.16, "interface_dipole_eV": -0.43}, "standard_errors": {}, "definitions": {"electron_barrier_eV": "The substrate's conduction edge less the Fermi level.", "hole_barrier_eV": "The Fermi level less the substrate's valence edge.", "work_of_separation_J_per_m2": "The energy to part the interface into two relaxed slabs, with the film still strained.", "shortest_distance_across_A": "The shortest distance between an atom of the substrate and one of the film.", "interface_dipole_eV": "How far joining raises the film's levels against the substrate's, from where a common vacuum level puts them."}, "search": ["the learned potential PET-MAD, with D3's dispersion, relaxed 32 placings, and has a work of separation of 0.55 J/m² for this one", "MoS₂ ends, before relaxing and in one cell of its face, in S, Mo at 1.6 Å", "ErSb ends, before relaxing and in one cell of its face, in ErSb, ErSb at 3.1 Å", "the potential has no spin, and was given Y in place of Er"], "other_endings": [], "bonding": "shortest distance across 3.16 Å (Er–S, the film's atom first); contacts within 1.17 times their covalent radii and 0.7 Å of both atoms' shortest: Er–S 3.1 per nm² at 3.16–3.42 Å", "structure": {"cell_A": [[-4.762, -8.248, 0.0], [11.112, -8.248, 0.0], [0.0, 0.0, 48.0]], "symbols": "S Mo S S Mo S S Mo S S Mo S S Mo S S Mo S S Mo S S Mo S S Mo S S Mo S S Mo S S Mo S S Mo S S Mo S S Mo S S Mo S S Mo S S Mo S S Mo S S Mo S S Mo S S Mo S S Mo S S Mo S S Mo S S Mo S S Mo S S Mo S S Mo S S Mo S S Mo S S Mo S S Mo S S Mo S S Mo S S Mo S S Mo S S Mo S S Mo S S Mo S S Mo S S Mo S S Mo S S Mo S S Mo S S Mo S S Mo S S Mo S S Mo S S Mo S S Mo S S Mo S S Mo S S Mo S S Mo S S Mo S S Mo S S Mo S S Mo S S Mo S Er Sb Er Sb Er Sb Er Sb Er Sb Er Sb Er Sb Er Sb Er Sb Er Sb Er Sb Er Sb Er Sb Er Sb Er Sb Er Sb Er Sb Er Sb Er Sb Er Sb Er Sb Er Sb Er Sb Er Sb Er Sb Er Sb Er Sb Er Sb", "substrate_atoms": 180, "positions_from_the_learned_potential_A": [[1.59, -10.08, 6.88], [-0.0, -9.16, 8.44], [1.59, -10.08, 9.99], [0.0, -9.16, 13.04], [1.59, -10.08, 14.6], [0.0, -9.16, 16.15], [1.59, -10.08, 19.24], [0.0, -9.16, 20.8], [1.59, -10.08, 22.36], [-0.01, -9.17, 25.36], [1.58, -10.09, 26.89], [0.03, -9.16, 28.49], [-0.0, -7.33, 6.88], [-1.59, -6.42, 8.44], [-0.0, -7.33, 9.99], [-1.59, -6.42, 13.04], [0.0, -7.33, 14.6], [-1.59, -6.42, 16.15], [0.0, -7.33, 19.24], [-1.59, -6.42, 20.8], [0.0, -7.33, 22.36], [-1.59, -6.42, 25.36], [-0.01, -7.34, 26.91], [-1.58, -6.39, 28.49], [-1.59, -4.58, 6.88], [7.93, -11.91, 8.44], [-1.59, -4.58, 9.99], [7.94, -11.91, 13.04], [-1.59, -4.58, 14.6], [7.94, -11.91, 16.15], [-1.59, -4.58, 19.24], [7.94, -11.91, 20.8], [-1.59, -4.58, 22.36], [7.93, -11.92, 25.36], [-1.59, -4.58, 26.91], [7.95, -11.9, 28.47], [6.35, -12.83, 6.88], [4.76, -11.91, 8.44], [6.35, -12.83, 9.99], [4.76, -11.91, 13.04], [6.35, -12.83, 14.6], [4.76, -11.91, 16.15], [6.35, -12.83, 19.24], [4.76, -11.91, 20.8], [6.35, -12.83, 22.36], [4.78, -11.91, 25.35], [6.35, -12.84, 26.93], [4.74, -11.93, 28.48], [4.76, -10.08, 6.88], [3.17, -9.16, 8.44], [4.76, -10.08, 9.99], [3.17, -9.16, 13.04], [4.76, -10.08, 14.6], [3.17, -9.16, 16.15], [4.76, -10.08, 19.24], [3.17, -9.16, 20.8], [4.76, -10.08, 22.36], [3.18, -9.17, 25.35], [4.76, -10.09, 26.92], [3.15, -9.16, 28.44], [3.17, -7.33, 6.88], [1.59, -6.42, 8.44], [3.17, -7.33, 9.99], [1.59, -6.42, 13.04], [3.17, -7.33, 14.6], [1.59, -6.42, 16.15], [3.17, -7.33, 19.24], [1.59, -6.42, 20.8], [3.17, -7.33, 22.36], [1.59, -6.43, 25.34], [3.18, -7.34, 26.9], [1.58, -6.42, 28.42], [1.59, -4.58, 6.88], [-0.0, -3.67, 8.44], [1.59, -4.58, 9.99], [0.0, -3.67, 13.04], [1.59, -4.58, 14.6], [0.0, -3.67, 16.15], [1.59, -4.58, 19.24], [0.0, -3.67, 20.8], [1.59, -4.58, 22.36], [0.0, -3.67, 25.34], [1.59, -4.59, 26.9], [0.01, -3.68, 28.45], [-0.0, -1.83, 6.88], [9.52, -9.16, 8.44], [-0.0, -1.83, 9.99], [9.52, -9.16, 13.04], [0.0, -1.83, 14.6], [9.52, -9.16, 16.15], [0.0, -1.83, 19.24], [9.52, -9.16, 20.8], [0.0, -1.83, 22.36], [9.52, -9.17, 25.33], [-0.01, -1.84, 26.9], [9.53, -9.15, 28.45], [7.94, -10.08, 6.88], [6.35, -9.16, 8.44], [7.93, -10.08, 9.99], [6.35, -9.16, 13.04], [7.94, -10.08, 14.6], [6.35, -9.16, 16.15], [7.94, -10.08, 19.24], [6.35, -9.16, 20.8], [7.94, -10.08, 22.36], [6.35, -9.16, 25.36], [7.94, -10.08, 26.91], [6.36, -9.19, 28.49], [6.35, -7.33, 6.88], [4.76, -6.42, 8.44], [6.35, -7.33, 9.99], [4.76, -6.42, 13.04], [6.35, -7.33, 14.6], [4.76, -6.42, 16.15], [6.35, -7.33, 19.24], [4.76, -6.42, 20.8], [6.35, -7.33, 22.36], [4.77, -6.41, 25.37], [6.35, -7.34, 26.93], [4.76, -6.43, 28.51], [4.76, -4.58, 6.88], [3.17, -3.67, 8.44], [4.76, -4.58, 9.99], [3.17, -3.67, 13.04], [4.76, -4.58, 14.6], [3.17, -3.67, 16.15], [4.76, -4.58, 19.24], [3.17, -3.67, 20.8], [4.76, -4.58, 22.36], [3.19, -3.66, 25.37], [4.76, -4.59, 26.94], [3.14, -3.66, 28.49], [-1.59, -10.08, 6.88], [-3.18, -9.16, 8.44], [-1.59, -10.08, 9.99], [-3.17, -9.16, 13.04], [-1.59, -10.08, 14.6], [-3.17, -9.16, 16.15], [-1.59, -10.08, 19.24], [-3.17, -9.16, 20.8], [-1.59, -10.08, 22.36], [-3.16, -9.17, 25.36], [-1.59, -10.08, 26.94], [-3.2, -9.18, 28.47], [-3.18, -7.33, 6.88], [6.35, -14.66, 8.44], [-3.18, -7.33, 9.99], [6.35, -14.66, 13.04], [-3.17, -7.33, 14.6], [6.35, -14.66, 16.15], [-3.17, -7.33, 19.24], [6.35, -14.66, 20.8], [-3.17, -7.33, 22.36], [6.36, -14.67, 25.36], [-3.17, -7.34, 26.93], [6.33, -14.7, 28.48], [9.52, -7.33, 6.88], [7.93, -6.42, 8.44], [9.52, -7.33, 9.99], [7.94, -6.42, 13.04], [9.52, -7.33, 14.6], [7.94, -6.42, 16.15], [9.52, -7.33, 19.24], [7.94, -6.42, 20.8], [9.52, -7.33, 22.36], [7.92, -6.43, 25.34], [9.53, -7.34, 26.89], [7.95, -6.39, 28.42], [3.17, -12.83, 6.88], [1.59, -11.91, 8.44], [3.17, -12.83, 9.99], [1.59, -11.91, 13.04], [3.17, -12.83, 14.6], [1.59, -11.91, 16.15], [3.17, -12.83, 19.24], [1.59, -11.91, 20.8], [3.17, -12.83, 22.36], [1.57, -11.92, 25.34], [3.18, -12.83, 26.87], [1.62, -11.91, 28.44], [0.48, -11.87, 40.84], [1.05, -8.92, 41.12], [1.05, -8.93, 37.94], [0.48, -11.87, 37.85], [0.48, -11.87, 34.76], [1.05, -8.92, 34.83], [1.04, -8.92, 31.71], [0.48, -11.86, 31.71], [7.73, -7.16, 40.84], [3.54, -12.46, 41.12], [3.54, -12.46, 37.94], [7.74, -7.16, 37.85], [7.74, -7.15, 34.77], [3.54, -12.45, 34.83], [3.56, -12.45, 31.71], [7.74, -7.16, 31.72], [4.1, -9.51, 40.84], [4.67, -6.57, 41.12], [4.67, -6.57, 37.94], [4.11, -9.51, 37.85], [4.11, -9.51, 34.76], [4.68, -6.56, 34.84], [4.69, -6.56, 31.71], [4.12, -9.51, 31.72], [-0.88, -2.44, 40.84], [6.04, -15.99, 41.12], [6.04, -16.0, 37.94], [-0.88, -2.44, 37.85], [-0.88, -2.44, 34.76], [6.04, -15.99, 34.82], [6.04, -15.98, 31.7], [-0.88, -2.44, 31.71], [6.6, -13.05, 40.84], [7.17, -10.1, 41.12], [7.17, -10.1, 37.94], [6.6, -13.05, 37.85], [6.61, -13.04, 34.76], [7.17, -10.1, 34.83], [7.17, -10.09, 31.71], [6.61, -13.04, 31.72], [1.61, -5.98, 40.84], [2.18, -3.03, 41.12], [2.18, -3.03, 37.94], [1.61, -5.98, 37.85], [1.62, -5.97, 34.77], [2.18, -3.03, 34.82], [2.19, -3.04, 31.7], [1.62, -5.97, 31.73], [-2.02, -8.33, 40.84], [-1.45, -5.39, 41.12], [-1.45, -5.39, 37.94], [-2.02, -8.33, 37.85], [-2.01, -8.33, 34.76], [-1.44, -5.38, 34.83], [-1.44, -5.39, 31.72], [-2.01, -8.33, 31.71]], "relaxed_positions_A": [[1.59, -10.08, 6.88], [-0.0, -9.16, 8.44], [1.59, -10.08, 9.99], [0.0, -9.16, 13.04], [1.59, -10.08, 14.6], [0.0, -9.16, 16.15], [1.59, -10.08, 19.24], [0.0, -9.16, 20.8], [1.59, -10.08, 22.36], [-0.01, -9.16, 25.42], [1.59, -10.09, 26.95], [0.03, -9.16, 28.56], [-0.0, -7.33, 6.88], [-1.59, -6.42, 8.44], [-0.0, -7.33, 9.99], [-1.59, -6.42, 13.04], [0.0, -7.33, 14.6], [-1.59, -6.42, 16.15], [0.0, -7.33, 19.24], [-1.59, -6.42, 20.8], [0.0, -7.33, 22.36], [-1.59, -6.42, 25.42], [0.0, -7.33, 26.97], [-1.58, -6.39, 28.56], [-1.59, -4.58, 6.88], [7.93, -11.91, 8.44], [-1.59, -4.58, 9.99], [7.94, -11.91, 13.04], [-1.59, -4.58, 14.6], [7.94, -11.91, 16.15], [-1.59, -4.58, 19.24], [7.94, -11.91, 20.8], [-1.59, -4.58, 22.36], [7.92, -11.92, 25.42], [-1.59, -4.58, 26.96], [7.95, -11.91, 28.52], [6.35, -12.83, 6.88], [4.76, -11.91, 8.44], [6.35, -12.83, 9.99], [4.76, -11.91, 13.04], [6.35, -12.83, 14.6], [4.76, -11.91, 16.15], [6.35, -12.83, 19.24], [4.76, -11.91, 20.8], [6.35, -12.83, 22.36], [4.78, -11.91, 25.42], [6.35, -12.84, 27.0], [4.73, -11.93, 28.55], [4.76, -10.08, 6.88], [3.17, -9.16, 8.44], [4.76, -10.08, 9.99], [3.17, -9.16, 13.04], [4.76, -10.08, 14.6], [3.17, -9.16, 16.15], [4.76, -10.08, 19.24], [3.17, -9.16, 20.8], [4.76, -10.08, 22.36], [3.19, -9.17, 25.41], [4.76, -10.09, 26.99], [3.15, -9.16, 28.5], [3.17, -7.33, 6.88], [1.59, -6.42, 8.44], [3.17, -7.33, 9.99], [1.59, -6.42, 13.04], [3.17, -7.33, 14.6], [1.59, -6.42, 16.15], [3.17, -7.33, 19.24], [1.59, -6.42, 20.8], [3.17, -7.33, 22.36], [1.59, -6.42, 25.39], [3.17, -7.33, 26.96], [1.59, -6.41, 28.48], [1.59, -4.58, 6.88], [-0.0, -3.67, 8.44], [1.59, -4.58, 9.99], [0.0, -3.67, 13.04], [1.59, -4.58, 14.6], [0.0, -3.67, 16.15], [1.59, -4.58, 19.24], [0.0, -3.67, 20.8], [1.59, -4.58, 22.36], [-0.0, -3.67, 25.39], [1.59, -4.59, 26.94], [0.01, -3.67, 28.5], [-0.0, -1.83, 6.88], [9.52, -9.16, 8.44], [-0.0, -1.83, 9.99], [9.52, -9.16, 13.04], [0.0, -1.83, 14.6], [9.52, -9.16, 16.15], [0.0, -1.83, 19.24], [9.52, -9.16, 20.8], [0.0, -1.83, 22.36], [9.52, -9.17, 25.39], [-0.0, -1.84, 26.94], [9.53, -9.15, 28.5], [7.94, -10.08, 6.88], [6.35, -9.16, 8.44], [7.93, -10.08, 9.99], [6.35, -9.16, 13.04], [7.94, -10.08, 14.6], [6.35, -9.16, 16.15], [7.94, -10.08, 19.24], [6.35, -9.16, 20.8], [7.94, -10.08, 22.36], [6.34, -9.17, 25.43], [7.94, -10.08, 26.96], [6.37, -9.19, 28.56], [6.35, -7.33, 6.88], [4.76, -6.42, 8.44], [6.35, -7.33, 9.99], [4.76, -6.42, 13.04], [6.35, -7.33, 14.6], [4.76, -6.42, 16.15], [6.35, -7.33, 19.24], [4.76, -6.42, 20.8], [6.35, -7.33, 22.36], [4.77, -6.41, 25.45], [6.35, -7.34, 27.0], [4.76, -6.42, 28.59], [4.76, -4.58, 6.88], [3.17, -3.67, 8.44], [4.76, -4.58, 9.99], [3.17, -3.67, 13.04], [4.76, -4.58, 14.6], [3.17, -3.67, 16.15], [4.76, -4.58, 19.24], [3.17, -3.67, 20.8], [4.76, -4.58, 22.36], [3.19, -3.66, 25.44], [4.76, -4.58, 27.01], [3.14, -3.66, 28.56], [-1.59, -10.08, 6.88], [-3.18, -9.16, 8.44], [-1.59, -10.08, 9.99], [-3.17, -9.16, 13.04], [-1.59, -10.08, 14.6], [-3.17, -9.16, 16.15], [-1.59, -10.08, 19.24], [-3.17, -9.16, 20.8], [-1.59, -10.08, 22.36], [-3.16, -9.16, 25.42], [-1.59, -10.07, 27.0], [-3.2, -9.18, 28.52], [-3.18, -7.33, 6.88], [6.35, -14.66, 8.44], [-3.18, -7.33, 9.99], [6.35, -14.66, 13.04], [-3.17, -7.33, 14.6], [6.35, -14.66, 16.15], [-3.17, -7.33, 19.24], [6.35, -14.66, 20.8], [-3.17, -7.33, 22.36], [6.37, -14.66, 25.42], [-3.17, -7.34, 26.99], [6.33, -14.7, 28.54], [9.52, -7.33, 6.88], [7.93, -6.42, 8.44], [9.52, -7.33, 9.99], [7.94, -6.42, 13.04], [9.52, -7.33, 14.6], [7.94, -6.42, 16.15], [9.52, -7.33, 19.24], [7.94, -6.42, 20.8], [9.52, -7.33, 22.36], [7.92, -6.43, 25.39], [9.52, -7.34, 26.93], [7.95, -6.41, 28.48], [3.17, -12.83, 6.88], [1.59, -11.91, 8.44], [3.17, -12.83, 9.99], [1.59, -11.91, 13.04], [3.17, -12.83, 14.6], [1.59, -11.91, 16.15], [3.17, -12.83, 19.24], [1.59, -11.91, 20.8], [3.17, -12.83, 22.36], [1.56, -11.92, 25.4], [3.17, -12.84, 26.93], [1.62, -11.91, 28.5], [0.48, -11.86, 40.8], [1.05, -8.92, 41.07], [1.05, -8.92, 37.89], [0.48, -11.86, 37.8], [0.48, -11.87, 34.76], [1.05, -8.92, 34.82], [1.02, -8.93, 31.8], [0.49, -11.87, 31.69], [7.74, -7.15, 40.8], [3.55, -12.45, 41.07], [3.55, -12.46, 37.89], [7.74, -7.15, 37.8], [7.74, -7.15, 34.77], [3.55, -12.45, 34.82], [3.58, -12.44, 31.81], [7.75, -7.15, 31.69], [4.11, -9.51, 40.8], [4.68, -6.56, 41.07], [4.68, -6.56, 37.89], [4.11, -9.51, 37.8], [4.12, -9.5, 34.77], [4.68, -6.56, 34.81], [4.69, -6.56, 31.76], [4.12, -9.5, 31.7], [-0.88, -2.44, 40.8], [6.04, -15.99, 41.07], [6.04, -15.99, 37.89], [-0.88, -2.44, 37.8], [-0.88, -2.44, 34.76], [6.04, -15.99, 34.82], [6.04, -15.98, 31.8], [-0.88, -2.44, 31.69], [6.6, -13.04, 40.8], [7.17, -10.1, 41.07], [7.17, -10.1, 37.89], [6.61, -13.04, 37.8], [6.61, -13.04, 34.77], [7.18, -10.1, 34.82], [7.16, -10.08, 31.8], [6.62, -13.03, 31.71], [1.62, -5.97, 40.8], [2.19, -3.03, 41.07], [2.19, -3.03, 37.89], [1.62, -5.97, 37.8], [1.62, -5.97, 34.77], [2.18, -3.03, 34.81], [2.2, -3.05, 31.79], [1.61, -5.98, 31.69], [-2.01, -8.33, 40.8], [-1.44, -5.38, 41.07], [-1.44, -5.39, 37.89], [-2.01, -8.33, 37.8], [-2.01, -8.33, 34.76], [-1.44, -5.39, 34.81], [-1.45, -5.41, 31.78], [-2.02, -8.35, 31.69]], "largest_force_eV_per_A": 0.06}, "notes_on_the_results": {"warnings": ["ErSb has few states at its Fermi level, which its faces, strain or doping can therefore move, and it's calculated without spin–orbit coupling."]}, "run_times": ["structure search with the learned potential PET-MAD and D3 (236 atoms): 317 s on 16 vCPUs (AMD EPYC).", "r²SCAN+rVV10 potentials and edges of a bulk crystal in our DFT code (6 atoms): 5 s on 16 vCPUs (Intel Xeon).", "HSE06 band edges of a bulk crystal in our DFT code (6 atoms): 6 s on 16 vCPUs (AMD EPYC).", "r²SCAN+rVV10 relaxation of a slab in our DFT code, 3 runs (56 to 236 atoms): 66 to 1,287 s each on 16 vCPUs (AMD EPYC, Intel Xeon).", "r²SCAN+rVV10 single point of a slab in our DFT code, 2 runs (180 to 236 atoms): 147 to 559 s each on 60 vCPUs (AMD EPYC).", "r²SCAN+rVV10 single point of a slab in our DFT code (56 atoms): 105 s on 16 vCPUs (Intel Xeon)."]}